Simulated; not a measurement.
{"material": "Pm-3m NbO(110) on I4₁/amd ZrSiO₄(100)", "family": "metals on semiconductors and insulators", "design": {"substrate": "ZrSiO4", "film": "NbO", "fit": 1}, "method": "One abrupt interface between two stoichiometric slabs in vacuum, at 0 K, with the film strained to the substrate. Indices are on the axes of each space group's standard setting. Each crystal was relaxed beforehand in r²SCAN+rVV10 in VASP. The learned potential PET-MAD ranked its faces and endings, and with D3 chose the arrangement, and but for magnetic metals and some other magnets set the film's thinning and inner displacements and each slab's far face, which DFT holds as they are. r²SCAN+rVV10 in our DFT code (PAW, 480 eV, dipole correction) relaxed up to 6 Å on each side of the interface, and the same atoms of each slab alone, for up to three pairs of endings. The values are those of the pair with the highest work of separation less the cost of its two cuts, which is the potential's less what the bare slabs gain in DFT. Band edges are those of the unstrained bulk crystals in HSE06, plus any spin–orbit shift from r²SCAN in VASP, lined up by the atoms' potentials in each slab's middle, and followed to the interface along any field there.", "check_against_measurements": {"summary": "The barriers were compared with published measurements on 249 pairs, whatever face was measured and with a pair's two barriers related by its measured gap, and were 0.45 eV off for electrons and 0.53 for holes (root mean square), with the largest misses on wide gaps. Their differences between two substrates under one metal beat predicting none, though for electrons only narrowly without the gaps of over 5 eV, but those between two metals on one substrate didn't: they were 0.44 eV off against 0.38, though 70% of those measured at 0.2 eV or more had the right sign. The works were compared with those of 62 pairs, mostly from liquid drops on ceramics or glass and then raised by 28% (the median by which the solid metals' calculated surface energies exceed their liquids' measured surface tensions), and were 0.76 J/m² too high on average, most of all on nitrides, SiC and diamond, and their differences were worse than predicting none (1.04 against 0.54 J/m²). The dipole is unchecked. Where two metals' barriers were calculated to differ by 0.65 eV or more, the measured difference was typically a third of that, so a ranking of metals is the calculation's, and may not hold in real contacts. The 25 electron barriers that were calculated at 0.6 eV or less, with 1.5 eV or more for holes, were 0.5 eV too low on average. About a fifth of the library was added after this comparison: most of its magnets, ordered alloys and semimetals, every crystal of over 24 atoms, and those with Pr, Nd or a noble gas. Eleven electron barriers with those metals, seven of them Cr's, were then 0.77 eV off, or 0.43 without Cr on BN, which was 2.2 eV too low. Three more were stopped unfinished.", "properties": {"electron barrier": {"bar": "missed, with an error in a change of substrate of 0.63 eV, against a bar of 0.40 and 1.31 for predicting no change", "least_change_taken_as_resolved": "0.65 eV"}, "hole barrier": {"bar": "missed, with an error in a change of substrate of 0.80 eV, against a bar of 0.40 and 1.71 for predicting no change", "least_change_taken_as_resolved": "0.8 eV"}}, "failed": {"a barrier's change between two metals on one substrate": "an error of 0.44 eV, against a bar of 0.40 and 0.38 for predicting no change", "work of separation": "an error in a change of 1.04 J/m², against a bar of 0.45 and 0.54 for predicting no change"}}, "known_limit": "Against measurements of liquid metals on crystals with a gap, this method's works of separation did worse than predicting no change. They are those of ideal, clean faces, and can be many times the measured ones, above all on diamond, SiC and nitrides.", "warnings": ["Nothing tests how far the two crystals would react in time, or whether this interface could be grown. Other faces, endings or oxygen contents can give very different values."], "caution": "Some of these results are doubtful; see the notes after them.", "substrate": {"formula": "ZrSiO4", "space_group": "I4_1/amd", "lattice_lengths_A": [6.605, 6.605, 5.99], "face": "(100)", "cells_in_the_ending": 1, "outer_planes_before_relaxing": "O₂, Zr₂Si₂O₄ at 1.2 Å, O₂ at 2.4 Å", "on_the_relaxed_bare_face": "each element's outermost atom lies at a depth of 0.0 Å for O, 1.1 Å for Si and 1.2 Å for Zr", "hse06_gap_eV": 6.49, "r2scan_rvv10_gap_without_spin_orbit_coupling_eV": 5.27, "spin_orbit_coupling_included": true, "bare_ionisation_energy_eV": 9.01, "bare_electron_affinity_eV": 2.52}, "film": {"formula": "NbO", "space_group": "Pm-3m", "lattice_lengths_A": [4.208, 4.208, 4.208], "face": "(110)", "cells_in_the_ending": 1, "outer_planes_before_relaxing": "NbO, NbO at 1.5 Å, Nb₂O₂ at 3.0 Å (the cut goes through a plane of Nb₂O₂, and leaves it partly filled, with NbO)", "on_the_relaxed_bare_face": "each element's outermost atom lies at a depth of 0.0 Å for O and 0.5 Å for Nb", "note": "The lattice lengths are the unstrained crystal's, and the bare levels the strained film's.", "bare_work_function_eV": 3.0}, "fit": "3 cells of NbO(110) on 2 of ZrSiO₄(100), with [1-10] along [001], in 79.1 Å² and 216 atoms; the film is strained by +4.6% and +0.6% in the plane and −1.5% along its normal", "values": {"electron_barrier_eV": 1.59, "hole_barrier_eV": 4.9, "work_of_separation_J_per_m2": 1.27, "shortest_distance_across_A": 2.1, "interface_dipole_eV": -1.12}, "standard_errors": {}, "definitions": {"electron_barrier_eV": "The substrate's conduction edge less the Fermi level.", "hole_barrier_eV": "The Fermi level less the substrate's valence edge.", "work_of_separation_J_per_m2": "The energy to part the interface into two relaxed slabs, with the film still strained.", "shortest_distance_across_A": "The shortest distance between an atom of the substrate and one of the film.", "interface_dipole_eV": "How far joining raises the film's levels against the substrate's, from where a common vacuum level puts them."}, "search": ["the learned potential PET-MAD, with D3's dispersion, relaxed 32 placings, and has a work of separation of 1.57 J/m² for this one", "ZrSiO₄ ends, before relaxing and in one cell of its face, in O₂, Zr₂Si₂O₄ at 1.2 Å, O₂ at 2.4 Å", "NbO ends, before relaxing and in one cell of its face, in NbO, NbO at 1.5 Å, Nb₂O₂ at 3.0 Å (the cut goes through a plane of Nb₂O₂, and leaves it partly filled, with NbO)"], "other_endings": [], "bonding": "shortest distance across 2.10 Å (O–Zr, the film's atom first); contacts within 1.17 times their covalent radii and 0.7 Å of both atoms' shortest: O–Zr 3.8 per nm² at 2.10–2.13 Å, Nb–O 8.8 per nm² at 2.20–2.64 Å, Nb–Si 1.3 per nm² at 2.82 Å", "structure": {"cell_A": [[5.99, 0.0, 0.0], [0.0, 13.211, 0.0], [0.0, 0.0, 44.8]], "symbols": "O O Zr Zr Si Si O O O O O O O O Zr Zr Si Si O O O O O O O O Zr Zr Si Si O O O O O O O O Zr Zr Si Si O O O O O O O O Zr Zr Si Si O O O O O O O O Zr Zr Si Si O O O O O O O O Zr Zr Si Si O O O O O O O O Zr Zr Si Si O O O O O O O O Zr Zr Si Si O O O O O O O O Zr Zr Si Si O O O O O O O O Zr Zr Si Si O O O O O O O O Zr Zr Si Si O O O O O O Nb O Nb O Nb Nb O O Nb O Nb Nb O O Nb O Nb Nb O O Nb O Nb O Nb O Nb O Nb Nb O O Nb O Nb Nb O O Nb O Nb Nb O O Nb O Nb O Nb O Nb O Nb Nb O O Nb O Nb Nb O O Nb O Nb Nb O O Nb O Nb O", "substrate_atoms": 144, "positions_from_the_learned_potential_A": [[4.75, 3.3, 6.54], [5.73, 13.21, 6.54], [1.43, 13.21, 7.76], [3.07, 3.3, 7.76], [5.96, 3.3, 7.6], [4.52, 13.21, 7.6], [1.11, 2.11, 7.58], [3.39, 1.19, 7.58], [1.11, 4.49, 7.58], [3.39, 5.41, 7.58], [5.5, 13.21, 8.94], [4.98, 3.3, 8.94], [1.9, 13.21, 9.79], [2.59, 3.3, 9.79], [4.51, 3.3, 11.01], [5.97, 13.21, 11.01], [2.99, 13.21, 11.01], [1.51, 3.3, 11.01], [4.06, 5.38, 11.01], [0.44, 4.52, 11.01], [4.06, 1.22, 11.01], [0.44, 2.08, 11.01], [2.57, 3.3, 12.23], [1.92, 0.0, 12.23], [4.92, 3.3, 13.1], [5.57, 0.0, 13.1], [1.5, 0.0, 14.31], [2.99, 3.3, 14.31], [0.0, 3.3, 14.31], [4.49, 0.0, 14.31], [1.07, 2.08, 14.31], [3.42, 1.22, 14.31], [1.07, 4.52, 14.31], [3.42, 5.39, 14.31], [5.57, 0.0, 15.53], [4.92, 3.3, 15.53], [1.92, 0.0, 16.4], [2.57, 3.3, 16.4], [4.49, 3.3, 17.62], [0.0, 0.0, 17.62], [2.99, 0.0, 17.62], [1.5, 3.3, 17.62], [4.07, 5.39, 17.62], [0.42, 4.52, 17.62], [4.07, 1.22, 17.62], [0.42, 2.08, 17.62], [2.57, 3.3, 18.83], [1.92, 0.0, 18.83], [4.92, 3.3, 19.7], [5.57, 0.0, 19.7], [1.49, 13.21, 20.87], [3.0, 3.3, 20.87], [0.0, 3.31, 20.91], [4.48, 0.0, 20.89], [1.08, 2.1, 20.94], [3.42, 1.22, 20.92], [1.07, 4.53, 20.96], [3.42, 5.39, 20.96], [5.54, 0.02, 22.12], [4.94, 3.3, 22.15], [1.93, 13.2, 22.97], [2.63, 3.3, 23.06], [4.54, 3.3, 24.19], [5.99, 13.16, 24.15], [2.99, 0.04, 24.21], [1.51, 3.29, 24.19], [4.05, 5.35, 24.2], [0.45, 4.54, 24.18], [4.05, 1.27, 24.23], [0.44, 2.06, 24.15], [2.26, 3.28, 25.64], [1.93, 6.47, 25.47], [4.75, 9.91, 6.54], [5.73, 6.6, 6.54], [1.43, 6.6, 7.76], [3.07, 9.91, 7.76], [5.96, 9.91, 7.6], [4.52, 6.6, 7.6], [1.11, 8.72, 7.58], [3.39, 7.79, 7.58], [1.11, 11.1, 7.58], [3.39, 12.02, 7.58], [5.5, 6.6, 8.94], [4.98, 9.91, 8.94], [1.9, 6.6, 9.79], [2.59, 9.91, 9.79], [4.51, 9.91, 11.01], [5.97, 6.61, 11.01], [2.99, 6.6, 11.01], [1.51, 9.91, 11.01], [4.06, 11.99, 11.01], [0.44, 11.13, 11.01], [4.06, 7.83, 11.01], [0.44, 8.69, 11.01], [2.57, 9.91, 12.23], [1.92, 6.61, 12.23], [4.92, 9.91, 13.1], [5.57, 6.61, 13.1], [1.5, 6.61, 14.31], [2.99, 9.91, 14.31], [0.0, 9.91, 14.31], [4.49, 6.61, 14.31], [1.07, 8.69, 14.31], [3.42, 7.82, 14.31], [1.07, 11.13, 14.31], [3.42, 11.99, 14.31], [5.57, 6.61, 15.53], [4.92, 9.91, 15.53], [1.92, 6.61, 16.4], [2.57, 9.91, 16.4], [4.49, 9.91, 17.62], [0.0, 6.61, 17.62], [2.99, 6.61, 17.62], [1.5, 9.91, 17.62], [4.07, 11.99, 17.62], [0.42, 11.13, 17.62], [4.07, 7.82, 17.62], [0.42, 8.69, 17.62], [2.57, 9.91, 18.83], [1.92, 6.61, 18.83], [4.92, 9.91, 19.7], [5.57, 6.61, 19.7], [1.5, 6.62, 20.88], [2.99, 9.9, 20.85], [5.98, 9.9, 20.92], [4.49, 6.61, 20.91], [1.06, 8.69, 20.91], [3.41, 7.82, 20.9], [1.05, 11.12, 20.94], [3.42, 11.99, 20.91], [5.55, 6.64, 22.15], [4.92, 9.86, 22.17], [1.91, 6.71, 23.03], [2.53, 9.84, 22.94], [4.41, 9.95, 24.2], [5.98, 6.67, 24.19], [2.98, 6.59, 24.25], [1.49, 9.94, 24.15], [4.04, 12.01, 24.2], [0.39, 11.12, 24.11], [4.06, 7.82, 24.29], [0.37, 8.78, 24.54], [2.51, 9.98, 25.4], [1.92, 0.08, 25.4], [3.71, 0.96, 37.87], [3.51, 11.95, 38.26], [2.5, 11.94, 36.54], [5.33, 0.95, 36.77], [0.83, 0.97, 35.37], [3.84, 0.96, 35.28], [3.85, 11.96, 35.12], [0.76, 11.98, 35.45], [5.45, 11.88, 33.79], [2.37, 0.92, 33.81], [3.91, 0.96, 32.33], [0.94, 0.96, 32.32], [0.92, 11.96, 32.33], [3.92, 11.96, 32.33], [2.46, 11.98, 30.83], [5.4, 0.87, 30.88], [0.89, 1.0, 29.34], [3.81, 0.95, 29.44], [3.9, 11.99, 29.17], [0.9, 11.99, 29.4], [5.55, 12.01, 27.86], [2.44, 1.19, 27.97], [0.96, 1.53, 26.67], [5.56, 0.03, 26.24], [3.71, 5.37, 37.87], [3.51, 3.15, 38.26], [2.5, 3.13, 36.54], [5.33, 5.36, 36.77], [0.83, 5.38, 35.37], [3.84, 5.36, 35.28], [3.85, 3.16, 35.12], [0.76, 3.17, 35.45], [5.45, 3.07, 33.79], [2.37, 5.33, 33.81], [3.91, 5.37, 32.33], [0.94, 5.36, 32.32], [0.92, 3.15, 32.33], [3.92, 3.15, 32.33], [2.43, 3.05, 30.94], [5.4, 5.39, 30.89], [0.88, 5.33, 29.33], [3.83, 5.38, 29.45], [3.8, 3.16, 29.43], [0.84, 3.16, 29.66], [5.41, 3.18, 28.26], [2.45, 5.17, 27.99], [0.99, 4.92, 26.64], [5.47, 3.27, 26.27], [3.71, 9.77, 37.87], [3.51, 7.55, 38.26], [2.5, 7.54, 36.54], [5.33, 9.76, 36.77], [0.83, 9.78, 35.37], [3.84, 9.77, 35.28], [3.85, 7.56, 35.12], [0.76, 7.57, 35.45], [5.45, 7.48, 33.79], [2.37, 9.73, 33.81], [3.91, 9.77, 32.33], [0.94, 9.76, 32.32], [0.92, 7.55, 32.33], [3.92, 7.56, 32.33], [2.46, 7.49, 30.85], [5.37, 9.75, 30.87], [0.85, 9.75, 29.39], [3.89, 9.79, 29.28], [3.87, 7.56, 29.2], [0.9, 7.52, 29.46], [5.52, 7.42, 27.96], [2.36, 9.76, 28.0], [0.79, 9.69, 26.81], [5.53, 6.36, 26.26]], "relaxed_positions_A": [[4.75, 3.3, 6.54], [5.73, 13.21, 6.54], [1.43, 13.21, 7.76], [3.07, 3.3, 7.76], [5.96, 3.3, 7.6], [4.52, 13.21, 7.6], [1.11, 2.11, 7.58], [3.39, 1.19, 7.58], [1.11, 4.49, 7.58], [3.39, 5.41, 7.58], [5.5, 13.21, 8.94], [4.98, 3.3, 8.94], [1.9, 13.21, 9.79], [2.59, 3.3, 9.79], [4.51, 3.3, 11.01], [5.97, 13.21, 11.01], [2.99, 13.21, 11.01], [1.51, 3.3, 11.01], [4.06, 5.38, 11.01], [0.44, 4.52, 11.01], [4.06, 1.22, 11.01], [0.44, 2.08, 11.01], [2.57, 3.3, 12.23], [1.92, 0.0, 12.23], [4.92, 3.3, 13.1], [5.57, 0.0, 13.1], [1.5, 0.0, 14.31], [2.99, 3.3, 14.31], [0.0, 3.3, 14.31], [4.49, 0.0, 14.31], [1.07, 2.08, 14.31], [3.42, 1.22, 14.31], [1.07, 4.52, 14.31], [3.42, 5.39, 14.31], [5.57, 0.0, 15.53], [4.92, 3.3, 15.53], [1.92, 0.0, 16.4], [2.57, 3.3, 16.4], [4.49, 3.3, 17.62], [0.0, 0.0, 17.62], [2.99, 0.0, 17.62], [1.5, 3.3, 17.62], [4.07, 5.39, 17.62], [0.42, 4.52, 17.62], [4.07, 1.22, 17.62], [0.42, 2.08, 17.62], [2.57, 3.3, 18.83], [1.92, 0.0, 18.83], [4.92, 3.3, 19.7], [5.57, 0.0, 19.7], [1.49, 13.21, 20.92], [3.0, 3.3, 20.92], [0.0, 3.31, 20.92], [4.48, -0.0, 20.9], [1.08, 2.09, 20.92], [3.42, 1.22, 20.91], [1.08, 4.53, 20.94], [3.42, 5.39, 20.93], [5.55, -0.0, 22.12], [4.93, 3.32, 22.15], [1.94, 13.18, 22.97], [2.62, 3.31, 23.03], [4.53, 3.29, 24.26], [5.97, 13.16, 24.19], [2.97, 0.03, 24.22], [1.5, 3.27, 24.16], [4.05, 5.35, 24.19], [0.48, 4.55, 24.21], [4.04, 1.25, 24.2], [0.44, 2.06, 24.08], [2.3, 3.24, 25.59], [1.92, 6.49, 25.47], [4.75, 9.91, 6.54], [5.73, 6.6, 6.54], [1.43, 6.6, 7.76], [3.07, 9.91, 7.76], [5.96, 9.91, 7.6], [4.52, 6.6, 7.6], [1.11, 8.72, 7.58], [3.39, 7.79, 7.58], [1.11, 11.1, 7.58], [3.39, 12.02, 7.58], [5.5, 6.6, 8.94], [4.98, 9.91, 8.94], [1.9, 6.6, 9.79], [2.59, 9.91, 9.79], [4.51, 9.91, 11.01], [5.97, 6.61, 11.01], [2.99, 6.6, 11.01], [1.51, 9.91, 11.01], [4.06, 11.99, 11.01], [0.44, 11.13, 11.01], [4.06, 7.83, 11.01], [0.44, 8.69, 11.01], [2.57, 9.91, 12.23], [1.92, 6.61, 12.23], [4.92, 9.91, 13.1], [5.57, 6.61, 13.1], [1.5, 6.61, 14.31], [2.99, 9.91, 14.31], [0.0, 9.91, 14.31], [4.49, 6.61, 14.31], [1.07, 8.69, 14.31], [3.42, 7.82, 14.31], [1.07, 11.13, 14.31], [3.42, 11.99, 14.31], [5.57, 6.61, 15.53], [4.92, 9.91, 15.53], [1.92, 6.61, 16.4], [2.57, 9.91, 16.4], [4.49, 9.91, 17.62], [0.0, 6.61, 17.62], [2.99, 6.61, 17.62], [1.5, 9.91, 17.62], [4.07, 11.99, 17.62], [0.42, 11.13, 17.62], [4.07, 7.82, 17.62], [0.42, 8.69, 17.62], [2.57, 9.91, 18.83], [1.92, 6.61, 18.83], [4.92, 9.91, 19.7], [5.57, 6.61, 19.7], [1.5, 6.62, 20.93], [2.99, 9.9, 20.9], [5.97, 9.9, 20.93], [4.49, 6.61, 20.92], [1.06, 8.69, 20.9], [3.41, 7.82, 20.89], [1.06, 11.12, 20.92], [3.42, 11.99, 20.9], [5.56, 6.63, 22.14], [4.91, 9.87, 22.16], [1.92, 6.69, 23.02], [2.52, 9.85, 22.95], [4.39, 9.93, 24.28], [5.97, 6.66, 24.23], [2.98, 6.58, 24.26], [1.47, 9.93, 24.15], [4.03, 12.0, 24.22], [0.38, 11.13, 24.12], [4.05, 7.81, 24.28], [0.36, 8.75, 24.45], [2.47, 9.95, 25.41], [1.89, 0.08, 25.4], [3.76, 1.02, 37.9], [3.56, 12.01, 38.29], [2.56, 12.0, 36.57], [5.39, 1.01, 36.8], [0.88, 1.03, 35.39], [3.9, 1.02, 35.3], [3.91, 12.02, 35.15], [0.81, 12.03, 35.48], [5.5, 11.94, 33.81], [2.42, 0.98, 33.84], [3.97, 1.02, 32.36], [0.99, 1.02, 32.35], [0.97, 12.01, 32.36], [3.97, 12.02, 32.36], [2.51, 11.97, 30.86], [5.46, 0.97, 30.9], [0.94, 0.98, 29.38], [3.88, 1.01, 29.46], [3.97, 12.02, 29.24], [0.94, 12.03, 29.43], [5.56, 12.11, 27.89], [2.49, 1.22, 28.01], [0.95, 1.57, 26.72], [5.52, 0.09, 26.24], [3.76, 5.42, 37.9], [3.56, 3.21, 38.29], [2.56, 3.19, 36.57], [5.39, 5.41, 36.8], [0.88, 5.43, 35.39], [3.9, 5.42, 35.3], [3.91, 3.21, 35.15], [0.81, 3.23, 35.48], [5.5, 3.13, 33.81], [2.42, 5.38, 33.84], [3.97, 5.42, 32.36], [0.99, 5.42, 32.35], [0.97, 3.21, 32.36], [3.97, 3.21, 32.36], [2.49, 3.16, 30.95], [5.45, 5.39, 30.91], [0.93, 5.42, 29.39], [3.85, 5.39, 29.46], [3.88, 3.19, 29.47], [0.93, 3.21, 29.64], [5.52, 3.23, 28.24], [2.46, 5.14, 28.03], [0.99, 4.84, 26.62], [5.45, 3.25, 26.18], [3.76, 9.83, 37.9], [3.56, 7.61, 38.29], [2.56, 7.59, 36.57], [5.39, 9.82, 36.8], [0.88, 9.84, 35.39], [3.9, 9.82, 35.3], [3.91, 7.62, 35.15], [0.81, 7.63, 35.48], [5.5, 7.54, 33.81], [2.42, 9.79, 33.84], [3.97, 9.83, 32.36], [0.99, 9.82, 32.35], [0.97, 7.61, 32.36], [3.97, 7.62, 32.36], [2.51, 7.55, 30.88], [5.42, 9.8, 30.89], [0.91, 9.78, 29.45], [3.93, 9.81, 29.26], [3.95, 7.59, 29.25], [0.94, 7.58, 29.47], [5.55, 7.44, 27.93], [2.39, 9.82, 28.03], [0.73, 9.75, 26.86], [5.51, 6.35, 26.26]], "largest_force_eV_per_A": 0.153}, "notes_on_the_results": {"warnings": ["The joined cell has rearranged, moving an atom of O in NbO by 1.9 Å, and another search could end elsewhere.", "The crystals have begun to react or mix, and the values include that. These atoms have lost at least half of their shortest bonds to their own crystal, and are bonded to the other: 1 Nb of NbO (from O to O)."]}, "run_times": ["structure search with the learned potential PET-MAD and D3 (216 atoms): 674 s on 16 vCPUs (AMD EPYC).", "r²SCAN+rVV10 potentials and edges of a bulk crystal in our DFT code (12 atoms): 5 s on 16 vCPUs (AMD EPYC).", "HSE06 band edges of a bulk crystal in our DFT code (12 atoms): 9 s on 16 vCPUs (AMD EPYC).", "r²SCAN+rVV10 relaxation of a slab in our DFT code, 3 runs (72 to 216 atoms): 131 to 2,032 s each on 16 vCPUs (Intel Xeon).", "r²SCAN+rVV10 single point of a slab in our DFT code (216 atoms): 383 s on 60 vCPUs (Intel Xeon).", "r²SCAN+rVV10 single point of a slab in our DFT code, 2 runs (72 to 144 atoms): 108 to 211 s each on 16 vCPUs (Intel Xeon)."]}